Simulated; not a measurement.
{"formula": "CmAsO3", "space_group": "P2_1/m", "property": "magnetic ordering temperature, exchange couplings and magnons", "method": {"name": "r²SCAN fit to collinear orders' energies, with a classical Monte Carlo", "program": "The DFT code and UppASD 6.0.2", "known_error": "Our tests had too few crystals with such spins to give its error."}, "notes": ["The couplings are from the energies of collinear orders, with the relaxed crystal held. 21 runs were made, in cells of up to 20 atoms. The k-meshes have 36 to 72 points.", "The Curie–Weiss temperature is much rougher than an ordering temperature, and can have the wrong sign where couplings compete.", "With the same couplings, quantum spins S would have mean-field and Curie–Weiss temperatures (S + 1)/S times as large as these classical ones.", "The remaining notes are on the crystal's structure and ground state.", "Nearly all the compounds of Cm from which the hull is built are copies of like elements' compounds, so a missing competing phase is likelier than usual.", "The gap in r²SCAN is typically 20 to 30% too narrow, by our tests.", "r²SCAN can choose the wrong magnetic order, or give one to a crystal that really has none."], "values": {"neel_temperature_K": null}, "structure": {"cell": {"a": 4.369, "b": 5.249, "c": 6.045, "beta": 104.97}, "sites": [["Cm", "2e", 0.1604, 0.25, 0.2977], ["As", "2e", 0.4175, 0.25, 0.8563], ["O", "2e", 0.8282, 0.25, 0.8817], ["O", "4f", 0.3016, 0.4986, 0.6547]], "relaxed_in": "r²SCAN", "starting_structure": "a guess, made by putting other elements into another crystal's structure, with its cell estimated from like compounds, by learned potentials and a fit to DFT's volumes"}, "ground_state": {"method": "r²SCAN", "program": "dft", "energy_above_hull_meV_per_atom": 7, "magnetic_order": "antiferromagnetic"}, "notes_on_the_results": {"notes": ["Because of the f moments of Cm, none of the figures below is given as a value.", "They are fitted to E = −Σ J e·e over pairs of unit vectors, so a positive J favours parallel spins. There are 10 couplings, out to 8.0 Å, which take in those of longer bonds. Of the couplings, 1 is too small to tell from none, and taken as none. The fit has no separate term for 3 bonds within that reach, the shortest at 6.51 Å, so their couplings are either missing or taken in by others. The fit misses the energies by 0.00 meV per spin, where those energies span 2.2 meV per spin. The spins are Cm 7.0 μB, by the orders' net moments. Spin–orbit coupling is left out, and the functional describes the f moments of Cm badly, so what follows may be far from the truth.", "The chief couplings in meV, each with the first atom's number of such neighbours and how their spins lie: Cm–Cm −0.63 (2 at 4.07 Å, opposed), −0.17 (2 at 4.23 Å, opposed), +0.36 (2 at 4.38 Å, parallel), −0.13 (2 at 4.38 Å, opposed), −0.03 (2 at 5.25 Å, parallel), −0.08 (2 at 5.85 Å, opposed), +0.04 (2 at 6.04 Å, parallel), −0.02 (2 at 6.48 Å, parallel), 0.00 (4 at 6.83 Å, parallel).", "All of one atom's couplings add up to: Cm +2.71 meV. In such a sum each counts as positive where it favours this order. In the model, parallel spins lie 2.0 meV per spin above this order, with the structure held.", "In the model this order is stable against every small turn, so no spiral, canting or other order lies lower.", "In a classical Monte Carlo (UppASD) it orders at 7.4 K, against 10 K in mean field. The Curie–Weiss temperature is −5.2 K for these classical spins.", "Magnons, by UppASD's linear spin-wave theory without anisotropy: their band is 1.0 meV wide, and long waves travel at 0.31 km/s in the fastest direction and 0.19 in the slowest."]}, "run_times": {"this_property": ["r²SCAN single point, 17 runs (spin-polarised): from 41 s (10 atoms, 72 k-points) to 3.1 min (20 atoms, 36 k-points) on 4 vCPUs (Intel Xeon), summing to 23 min.", "r²SCAN single point, 4 runs (20 atoms, spin-polarised): from 17 s to 25 s (both of those: 36 k-points) on 16 vCPUs (Intel Xeon), summing to 79 s.", "UppASD, classical Heisenberg Monte Carlo temperature scan with the model's ground state and spin waves (2 spins and 20 couplings per cell, supercells of some thousands of spins): 22 s on 16 vCPUs (AMD EPYC).", "Together these used 2.0 vCPU-hours."]}}